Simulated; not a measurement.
{"property": "binding of a point defect to a dislocation", "host": "Au", "host_structure": "fcc", "dislocation": "1/2⟨110⟩ 60° dislocation", "burgers_vector": "1/2⟨110⟩, 2.89 Å long", "line": "⟨110⟩", "glide_plane": "{111}", "defect": "Pt in place of Au", "series": ["Substitutes for Au, and its vacancy, at the 1/2⟨110⟩ 60° dislocation in Au, by defect", "Pt in place of Au at the dislocations of Au, by dislocation", "Substitutional Pt at the 1/2⟨110⟩ 60° dislocation in fcc elements, by host"], "definition": "The defect's energy in the perfect crystal less that at its best place found at the core, each over the same cell without it, so that a positive value means attraction. The defect is defined by the atoms added and removed, and may take any shape.", "cell": "A periodic cell of 630 atoms, 8.7 Å long along the line, has two straight dislocations of opposite sign. Each lies 22 Å from the nearest other, and the cell was strained to cancel its mean normal stresses across the line, which leaves shear stresses of up to 0.6 GPa. Like dislocations repeat every 44 Å on a glide plane, which makes a split or spread core narrower than a lone one. One dislocation takes the defect.", "method": "Plane-wave PAW DFT in our DFT code, at 0 K, with no vibrations or spin–orbit coupling. Every run has a cutoff of 330 eV (the middle of its fade, and below the program's default for many elements), with our DFT code's larger frozen core for Au, and Gaussian smearing of 0.25 eV. PBEsol relaxed the structures, at its own lattice. The values in r²SCAN and RPBE are single points on those, scaled to each one's own volume. Each supercell's energy follows our DFT code's search for lower electronic states, magnetic ones included. The reference is a perfect supercell of 243 atoms with the same length along the line. Forces are under 0.02 eV/Å, with the atoms over 12 Å across the line from the defect held, on a 1×1×2 k-mesh that is shifted by a quarter step. Half-shifted meshes of 2×2×7 and 3×3×7 in the two cells, run from the same moments with no new search, change PBEsol's binding by +0.04 eV, which is added to each method's value. They also decide between places within 0.08 eV.", "search": "At the core the learned potential PET-MAD made 41 relaxations, from unlike sites and from random leaps. DFT relaxed 6 structures: the lowest of those and some sites picked for their strain or bonding. The perfect crystal was searched likewise, with 1 in DFT.", "known_errors": "This kind of calculation narrowly missed its check against measurements. r²SCAN gave 9 of 13 bindings within a factor of 1.5 (median error 18%), while H in Al, N in Fe, O in Ta and Ag in Al were 36 to 70% too weak. Differences between like cases had 13 of 16 signs right, but a median error of 53%, where 50% was allowed. That covers only the hosts Al, Fe, Ni, Cu, Ag, Ta and W. In a test with embedded-atom potentials, this cell bound a vacancy 15% more strongly in Al and 26% more strongly in Cu than a cell over twice as wide. In 5 DFT repeats, a line at least half as long again changed the binding by 0.015 eV (3%) on average. In 11 random cases, a search twice as wide and from another seed changed none by over 0.03 eV (3%). On nine bindings in Al, Cu, Mo and W, eight of them in smaller cells, r²SCAN in VASP differed by 0.012 eV (2%) on average, and by at most 0.035 eV (9%). On 27 in Al, Nb and Ta it differed by 0.029 eV (4%) on average, and most for Fe, whose moments differed too: by 0.12 eV (14%) in Ta, and by 0.23 eV in Nb, where our DFT code found no binding. In 58 tests of r²SCAN, PBEsol and RPBE on small cells, these settings gave forces within 0.5% of those at 600 eV with the default cores.", "binding_energy_eV": {"PBEsol": 0.03, "r²SCAN": 0.04, "RPBE": 0.05}, "agreement": "At least one is within 0.03 eV of zero, so the sign is unsure. They span 0.02 eV, or 50% of their mean size.", "by_place": {"about": "PBEsol's binding at each unlike place that it relaxed, on the relaxations' mesh, plus the finer meshes' change of the best place's binding. So the other rows can be 0.1 eV off.", "columns": ["x from the core's middle (Å)", "y", "the clean site's volume (% over the crystal's)", "nearest atoms", "binding (eV)"], "rows": [[-5.8, -0.3, -1.2, "11 Au at 2.74–2.91 Å", 0.03], [-3.4, -0.3, -1.3, "11 Au at 2.74–2.91 Å", 0.03], [-8.2, -0.2, -0.9, "12 Au at 2.76–3.27 Å", 0.03], [-1.9, -5.1, -0.7, "12 Au at 2.80–2.92 Å", 0.02], [-15.5, 0.1, -0.1, "12 Au at 2.82–2.92 Å", 0.01, "between the dislocations"], [-3.3, 2.1, 4.7, "12 Au at 2.79–3.26 Å", -0.13]]}, "structures_in_PBEsol": {"about": "Of the main states. Atoms are given in Å from the guest, with z along the line, and at the core y normal to {111}. The crystal's nearest neighbours are 2.89 Å apart. A Löwdin charge depends on its basis, and suits only a comparison of the two places.", "clean_core": {"atoms_unlike_the_crystal's_by_common_neighbour_analysis_in_2.89_ang_of_line": {"hcp": 7, "other": 5}}, "at_the_core": {"ang_from_the_core's_middle": 5.8, "side": "the extra half-plane's (compressed)", "clean_site's_Voronoi_volume_percent_over_the_crystal's": -1.2, "nearest_atoms": "11 Au at 2.74–2.91 Å", "ang_off_its_site": 0.02, "host_atoms_that_moved_over_0.3_bonds": 0, "Lowdin_charge_e": -0.12, "moment_added_to_the_cell_muB": 0.0, "atoms": ["Pt 0.00 0.00 0.00", "Au 2.35 0.00 1.41", "Au -2.37 0.11 -1.41", "Au 2.35 0.00 -1.46", "Au -2.37 0.11 1.46", "Au -0.10 2.41 -1.39", "Au -0.09 2.41 1.46", "Au 0.68 -2.40 1.36", "Au 0.00 0.01 -2.88", "Au 0.00 0.01 2.88", "Au -1.74 -2.33 -0.04", "Au 0.68 -2.40 -1.51", "Au 2.57 2.41 0.00", "Au -2.73 2.52 0.07", "Au 3.11 -2.44 -0.11", "Au -1.75 -2.35 2.85", "Au -1.75 -2.35 -2.93"]}, "in_the_perfect_crystal": {"nearest_atoms": "12 Au at 2.86–2.88 Å", "ang_off_its_site": 0.0, "host_atoms_that_moved_over_0.3_bonds": 0, "Lowdin_charge_e": -0.12, "moment_added_to_the_cell_muB": 0.0, "atoms": ["Pt 0.00 0.00 0.00", "Au 2.48 0.00 -1.43", "Au -2.48 0.00 -1.43", "Au -0.82 2.34 -1.43", "Au -2.48 0.00 1.43", "Au 0.83 -2.34 -1.44", "Au 0.82 -2.34 1.43", "Au 2.48 0.00 1.44", "Au -0.83 2.34 1.44", "Au -1.65 -2.34 0.00", "Au 1.66 2.34 0.00", "Au 0.00 0.00 2.88", "Au 0.00 0.00 -2.88", "Au 3.34 -2.36 0.00", "Au -3.34 2.36 0.00", "Au 1.67 2.36 -2.89", "Au -1.67 -2.36 -2.89", "Au -1.67 -2.36 2.89", "Au 1.67 2.36 2.89"]}}, "run_times": ["PBEsol relaxation of the host alone in the dipole's cell, with a search for lower electronic states, in our DFT code (630 atoms): 240 s on one H200.", "a search of a defect's sites and shapes, with the learned potential PET-MAD, 2 runs (243 to 630 atoms): 111 to 114 s each on 16 vCPUs (Intel Xeon).", "PBEsol relaxation of the defect in the dipole's cell, with a search for lower electronic states, in our DFT code, 6 runs (630 atoms): 155 to 172 s each on one H100.", "PBEsol single point of the host alone in the dipole's cell, on a finer mesh, in our DFT code (630 atoms): 78 s on one H200.", "PBEsol single point of the defect in the dipole's cell, on a finer mesh, in our DFT code, 3 runs (630 atoms): 155 to 156 s each on one H100.", "r²SCAN single point of the defect in the dipole's cell, with a search for lower electronic states, in our DFT code (630 atoms): 234 s on one H100.", "r²SCAN single point of the host alone in the dipole's cell, with a search for lower electronic states, in our DFT code (630 atoms): 214 s on one H100.", "RPBE single point of the defect in the dipole's cell, with a search for lower electronic states, in our DFT code (630 atoms): 139 s on one H100.", "RPBE single point of the host alone in the dipole's cell, with a search for lower electronic states, in our DFT code (630 atoms): 135 s on one H100.", "PBEsol relaxation of the host alone in the perfect supercell, with a search for lower electronic states, in our DFT code (243 atoms): 644 s on 16 vCPUs (AMD EPYC).", "PBEsol relaxation of the defect in the perfect supercell, with a search for lower electronic states, in our DFT code (243 atoms): 27 s on one H100.", "PBEsol single point of the host alone in the perfect supercell, on a finer mesh, in our DFT code (243 atoms): 26 s on one H100.", "PBEsol single point of the defect in the perfect supercell, on a finer mesh, in our DFT code (243 atoms): 27 s on one H100.", "r²SCAN single point of the defect in the perfect supercell, with a search for lower electronic states, in our DFT code (243 atoms): 33 s on one H100.", "r²SCAN single point of the host alone in the perfect supercell, with a search for lower electronic states, in our DFT code (243 atoms): 846 s on 16 vCPUs (AMD EPYC).", "RPBE single point of the defect in the perfect supercell, with a search for lower electronic states, in our DFT code (243 atoms): 22 s on one H100.", "RPBE single point of the host alone in the perfect supercell, with a search for lower electronic states, in our DFT code (243 atoms): 603 s on 16 vCPUs (AMD EPYC)."]}